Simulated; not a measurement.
{"material": "Ia-3 Y₂O₃(110) on Fm-3m PbSe(110)", "family": "junctions of semiconductors and insulators", "design": {"substrate": "PbSe", "film": "Y2O3", "fit": 1}, "method": "One abrupt interface between two stoichiometric slabs in vacuum, at 0 K, with the film strained to the substrate. Indices are on the axes of each space group's standard setting. Each crystal was relaxed beforehand in r²SCAN+rVV10 in VASP. The learned potential PET-MAD ranked its faces and endings, and with D3 chose the arrangement, and but for magnetic metals and some other magnets set the film's thinning and inner displacements and each slab's far face, which DFT holds as they are. r²SCAN+rVV10 in our DFT code (PAW, 480 eV, dipole correction) relaxed up to 6 Å on each side of the interface, and the same atoms of each slab alone, for up to three pairs of endings. The values are those of the pair with the highest work of separation less the cost of its two cuts, which is the potential's less what the bare slabs gain in DFT. Band edges are those of the unstrained bulk crystals in HSE06, plus any spin–orbit shift, lined up by the atoms' potentials in each slab's middle, and followed to the interface along any field there. The spin–orbit shifts of PbSe are HSE06's own, on that build. They're how far the whole zone's edges move, against the mean potential, when the coupling is turned on. The spin–orbit shifts of Y₂O₃ are from r²SCAN in VASP.", "check_against_measurements": {"summary": "The valence offsets were compared with published measurements on 103 pairs, whatever face was measured, and the conduction offsets on 40, many of them derived from measured gaps. They were 0.91 and 0.93 eV off (root mean square). Half of the valence offsets were within 0.38 eV, but 19 missed by over 1 eV, and the worst by 3.9 eV. Sorted afterwards, those with a face that is said to be made neutral by a partly filled plane, or with a warning of a field, did no better than predicting no change, and those with a gap of over 6 eV were about 1.2 eV off. The work and the dipole are unchecked. About a fifth of the library was added after this comparison: most of its magnets, ordered alloys and semimetals, every crystal of over 24 atoms, and those with Pr, Nd or a noble gas.", "properties": {"valence offset": {"bar": "missed, with a mean error in a change of 0.92 eV, against a bar of 0.35 and 1.76 for predicting no change", "least_change_taken_as_resolved": "0.95 eV"}, "conduction offset": {"bar": "missed, with a mean error in a change of 0.70 eV, against a bar of 0.35 and 1.42 for predicting no change", "least_change_taken_as_resolved": "0.95 eV"}}}, "known_limit": "Our DFT code often warns that a k-mesh, which is shifted off Γ, lacks the crystal's symmetry. For 107 bulk crystals with that warning, the HSE06 gaps were within 0.1 eV of VASP's. Its effect on the slabs is untested.", "warnings": ["Only those faces of Y₂O₃ that have small cells were tried, so it may have one of lower energy.", "Nothing tests how far the two crystals would react in time, or whether this interface could be grown. Other faces, endings or oxygen contents can give very different values."], "caution": "Some of these results are doubtful; see the notes after them.", "substrate": {"formula": "PbSe", "space_group": "Fm-3m", "lattice_lengths_A": [6.145, 6.145, 6.145], "face": "(110)", "cells_in_the_ending": 1, "outer_planes_before_relaxing": "PbSe, PbSe at 2.2 Å", "on_the_relaxed_bare_face": "each element's outermost atom lies at a depth of 0.0 Å for Se and 0.0 Å for Pb", "hse06_gap_eV": 0.15, "r2scan_rvv10_gap_without_spin_orbit_coupling_eV": 0.57, "spin_orbit_coupling_included": true, "bare_ionisation_energy_eV": 4.61, "bare_electron_affinity_eV": 4.46}, "film": {"formula": "Y2O3", "space_group": "Ia-3", "lattice_lengths_A": [10.585, 10.585, 10.585], "face": "(110)", "cells_in_the_ending": 1, "outer_planes_before_relaxing": "Y₃O₃, YO₃ at 0.4 Å, YO₃ at 1.9 Å, Y₃O₂ at 2.2 Å", "on_the_relaxed_bare_face": "each element's outermost atom lies at a depth of 0.0 Å for O and 0.1 Å for Y", "note": "The lattice lengths are the unstrained crystal's, and the bare levels the strained film's.", "hse06_gap_eV": 5.68, "r2scan_rvv10_gap_without_spin_orbit_coupling_eV": 4.61, "spin_orbit_coupling_included": true, "bare_ionisation_energy_eV": 5.94, "bare_electron_affinity_eV": 0.26}, "fit": "2 cells of Y₂O₃(110) on 6 of PbSe(110), with [001] along [1-1-1], in 160.2 Å² and 332 atoms; the film is strained by +0.5% and +0.5% in the plane and −0.4% along its normal", "values": {"valence_offset_eV": -2.46, "conduction_offset_eV": 3.06, "work_of_separation_J_per_m2": 0.75, "shortest_distance_across_A": 2.26, "interface_dipole_eV": -1.14, "alignment": "straddling (type I), with the lower conduction edge in PbSe and the higher valence edge in PbSe"}, "standard_errors": {"work_of_separation_J_per_m2": 0.01, "valence_offset_eV": 0.2, "conduction_offset_eV": 0.2, "interface_dipole_eV": 0.11}, "definitions": {"valence_offset_eV": "The film's valence edge less the substrate's.", "conduction_offset_eV": "The film's conduction edge less the substrate's.", "work_of_separation_J_per_m2": "The energy to part the interface into two relaxed slabs, with the film still strained.", "shortest_distance_across_A": "The shortest distance between an atom of the substrate and one of the film.", "interface_dipole_eV": "How far joining raises the film's levels against the substrate's, from where a common vacuum level puts them.", "standard_errors": "Rough allowances for tied endings, a field in a slab, charge in r²SCAN's bands or a semimetal's gap on the k-mesh. They aren't statistical, and leave out the method's own error."}, "search": ["the learned potential PET-MAD, with D3's dispersion, relaxed 32 placings of 2 pairs of endings, and has a work of separation of 0.78 J/m² for this one", "PbSe ends, before relaxing and in one cell of its face, in PbSe, PbSe at 2.2 Å", "Y₂O₃ ends, before relaxing and in one cell of its face, in Y₃O₃, YO₃ at 0.4 Å, YO₃ at 1.9 Å, Y₃O₂ at 2.2 Å"], "other_endings": ["in the same DFT with Y₂O₃ ending in YO₃, Y₃O₂ at 0.4 Å, O at 0.6 Å, Y₃O₃ at 2.1 Å, which ranks 0.03 J/m² behind: valence offset −2.86 eV, conduction offset +2.66 eV, dipole −1.37 eV and work of separation 0.72 J/m², with a bare ionisation energy of 6.11 eV for Y₂O₃ and O–Pb nearest across (its joined cell's furthest atom, of Pb, moved 2.41 Å; less sure, for a rearranged joined cell)", "another pair of endings ties with the first, in this ranking or in the potential's alone, so its values could have come first"], "bonding": "shortest distance across 2.26 Å (O–Pb, the film's atom first); contacts within 1.17 times their covalent radii and 0.7 Å of both atoms' shortest: O–Pb 2.5 per nm² at 2.26–2.36 Å, Y–Se 5.0 per nm² at 3.04–3.42 Å, Y–Pb 3.7 per nm² at 3.38–3.77 Å", "structure": {"cell_A": [[8.69, 6.145, 0.0], [-8.69, 12.29, 0.0], [0.0, 0.0, 56.0]], "symbols": "Pb Se Pb Se Pb Se Pb Se Pb Se Pb Se Pb Se Pb Se Pb Se Pb Se Pb Se Pb Se Pb Se Pb Se Pb Se Pb Se Pb Se Pb Se Pb Se Pb Se Pb Se Pb Se Pb Se Pb Se Pb Se Pb Se Pb Se Pb Se Pb Se Pb Se Pb Se Pb Se Pb Se Pb Se Pb Se Pb Se Pb Se Pb Se Pb Se Pb Se Pb Se Pb Se Pb Se Pb Se Pb Se Pb Se Pb Se Pb Se Pb Se Pb Se Pb Se Pb Se Pb Se Pb Se Pb Se Pb Se Pb Se Pb Se Pb Se Pb Se Pb Se Pb Se Pb Se Pb Se Pb Se Pb Se O Y O O Y Y O O Y O Y O O O Y Y O O O Y O Y O O Y Y O O Y O Y O O O Y Y O O O Y O Y O O Y Y O O Y O Y O O O Y Y O O O Y O Y O O Y Y O O Y O Y O O O Y Y O O O Y O Y O O Y Y O O Y O Y O O O Y Y O O O Y O Y O O Y Y O O Y O Y O O O Y Y O O O Y O Y O O Y Y O O Y O Y O O O Y Y O O O Y O Y O O Y Y O O Y O Y O O O Y Y O O O Y O Y O O Y Y O O Y O Y O O O Y Y O O O Y O Y O O Y Y O O Y O Y O O O Y Y O O O Y", "substrate_atoms": 132, "positions_from_the_learned_potential_A": [[-4.34, 6.34, 7.41], [-4.35, 9.13, 7.38], [-2.18, 9.23, 9.32], [-2.17, 6.14, 9.34], [-4.34, 6.17, 11.73], [-4.34, 9.18, 11.73], [-2.17, 9.22, 13.81], [-2.17, 6.14, 13.81], [-4.35, 6.14, 15.98], [-4.35, 9.22, 15.98], [-2.17, 9.22, 18.15], [-2.17, 6.14, 18.15], [-4.35, 6.14, 20.33], [-4.35, 9.22, 20.33], [-2.17, 9.22, 22.5], [-2.17, 6.14, 22.5], [4.29, 12.32, 24.63], [-4.37, 9.22, 24.71], [-2.27, 9.28, 27.12], [-2.08, 6.19, 27.0], [3.8, 11.45, 29.89], [-4.22, 9.39, 29.27], [-4.34, 12.49, 7.41], [-4.35, 15.28, 7.38], [-2.18, 15.37, 9.32], [-2.17, 12.28, 9.34], [-4.34, 12.32, 11.73], [-4.34, 15.33, 11.73], [-2.17, 15.36, 13.81], [-2.17, 12.29, 13.81], [-4.35, 12.29, 15.98], [-4.35, 15.36, 15.98], [-2.17, 15.36, 18.15], [-2.17, 12.29, 18.15], [-4.35, 12.29, 20.33], [-4.35, 15.36, 20.33], [-2.17, 15.36, 22.5], [-2.17, 12.29, 22.5], [-4.31, 12.26, 24.62], [-4.33, 15.36, 24.61], [-2.1, 15.32, 26.82], [-2.17, 12.32, 26.81], [-3.99, 13.15, 29.82], [4.27, 3.35, 28.78], [0.0, 0.2, 7.41], [-0.0, 2.99, 7.38], [2.17, 3.08, 9.32], [-6.52, 12.28, 9.34], [0.0, 0.03, 11.73], [0.0, 3.04, 11.73], [2.17, 3.07, 13.81], [-6.52, 12.29, 13.81], [0.0, 0.0, 15.98], [0.0, 3.07, 15.98], [2.17, 3.07, 18.15], [-6.52, 12.29, 18.15], [0.0, 0.0, 20.33], [0.0, 3.07, 20.33], [2.17, 3.07, 22.5], [-6.52, 12.29, 22.5], [-8.57, 12.24, 24.68], [-0.03, 3.08, 24.62], [2.05, 2.99, 26.86], [-6.63, 12.24, 27.07], [-0.1, 18.15, 28.84], [-0.01, 3.21, 28.88], [0.0, 6.34, 7.41], [-0.0, 9.13, 7.38], [2.17, 9.23, 9.32], [2.17, 6.14, 9.34], [0.0, 6.17, 11.73], [0.0, 9.18, 11.73], [2.17, 9.22, 13.81], [2.17, 6.14, 13.81], [0.0, 6.14, 15.98], [0.0, 9.22, 15.98], [2.17, 9.22, 18.15], [2.17, 6.14, 18.15], [0.0, 6.14, 20.33], [0.0, 9.22, 20.33], [2.17, 9.22, 22.5], [2.17, 6.14, 22.5], [-0.13, 6.21, 24.66], [-0.02, 9.23, 24.64], [2.15, 9.29, 26.79], [2.11, 6.15, 26.86], [0.03, 6.17, 28.84], [0.14, 9.35, 28.91], [0.0, 12.49, 7.41], [-0.0, 15.28, 7.38], [-6.52, 9.23, 9.32], [2.17, 12.28, 9.34], [0.0, 12.32, 11.73], [0.0, 15.33, 11.73], [-6.52, 9.22, 13.81], [2.17, 12.29, 13.81], [0.0, 12.29, 15.98], [-0.0, 15.36, 15.98], [-6.52, 9.22, 18.15], [2.17, 12.29, 18.15], [0.0, 12.29, 20.33], [-0.0, 15.36, 20.33], [2.17, 15.36, 22.5], [2.17, 12.29, 22.5], [0.01, 12.31, 24.7], [0.05, 15.38, 24.67], [-6.34, 9.19, 27.26], [2.15, 12.3, 26.84], [-0.05, 12.25, 28.67], [-0.11, 15.34, 29.13], [4.35, 6.34, 7.41], [4.34, 9.13, 7.38], [-2.18, 3.08, 9.32], [6.52, 6.14, 9.34], [4.35, 6.17, 11.73], [4.35, 9.18, 11.73], [-2.17, 3.07, 13.81], [6.52, 6.14, 13.81], [4.35, 6.14, 15.98], [4.35, 9.22, 15.98], [-2.17, 3.07, 18.15], [6.52, 6.14, 18.15], [4.35, 6.14, 20.33], [4.35, 9.22, 20.33], [-2.17, 3.07, 22.5], [6.52, 6.14, 22.5], [4.35, 6.14, 24.47], [4.35, 9.21, 24.57], [-2.07, 3.17, 26.88], [6.56, 6.15, 26.8], [4.34, 6.15, 28.59], [4.38, 9.0, 28.93], [-2.27, 3.74, 48.62], [-0.36, 17.19, 48.43], [-0.11, 0.92, 48.56], [3.76, 3.37, 48.4], [6.39, 7.74, 48.25], [2.04, 4.63, 48.23], [0.15, 5.8, 48.35], [-4.47, 11.3, 48.05], [4.41, 10.51, 48.08], [6.33, 5.41, 48.02], [-1.08, 4.48, 46.92], [3.09, 5.66, 46.69], [-7.95, 11.31, 46.63], [1.07, 3.59, 46.64], [0.67, 1.35, 46.53], [-3.71, 7.45, 46.62], [-5.81, 13.27, 46.39], [-1.48, 2.25, 46.34], [-3.14, 5.27, 46.39], [-5.7, 10.97, 46.29], [-2.34, 8.33, 44.98], [1.86, 4.82, 44.86], [-0.39, 5.42, 44.91], [4.51, 8.48, 44.72], [4.19, 10.75, 44.64], [-0.17, 16.89, 44.63], [3.85, 3.8, 44.58], [0.06, 0.72, 44.41], [6.5, 7.47, 44.42], [-6.68, 10.06, 44.32], [-3.29, 7.47, 43.03], [-5.88, 13.14, 42.95], [1.19, 3.92, 42.95], [-3.2, 5.14, 42.87], [-0.97, 4.8, 42.79], [-5.32, 10.95, 42.79], [-1.39, 2.59, 42.71], [-1.08, 7.13, 42.63], [5.26, 6.61, 42.63], [0.78, 1.72, 42.55], [2.09, 6.87, 41.24], [-4.66, 14.01, 41.17], [-4.48, 7.13, 41.16], [-0.31, 0.47, 41.01], [2.0, 4.6, 40.93], [6.35, 7.67, 40.93], [4.32, 8.73, 40.84], [-0.2, 5.14, 40.69], [-0.03, 7.48, 40.68], [1.91, 2.33, 40.61], [-5.46, 10.55, 39.3], [-1.25, 2.59, 39.22], [-3.61, 5.14, 39.22], [5.4, 6.61, 39.14], [-3.71, 7.48, 39.06], [0.63, 1.33, 39.06], [-1.49, 7.14, 38.98], [2.81, 5.28, 38.9], [-7.5, 11.42, 38.9], [-1.4, 4.8, 38.82], [2.01, 2.2, 37.51], [6.21, 7.87, 37.44], [-4.74, 11.56, 37.43], [0.15, 5.41, 37.28], [-0.17, 16.89, 37.2], [4.18, 10.75, 37.2], [-0.49, 0.72, 37.11], [-4.29, 6.86, 36.96], [2.14, 4.4, 36.96], [-2.35, 3.93, 36.88], [1.06, 1.35, 35.57], [-1.54, 6.99, 35.5], [5.53, 6.96, 35.48], [-7.54, 11.28, 35.41], [-5.34, 10.93, 35.34], [-0.96, 4.79, 35.32], [2.96, 5.67, 35.25], [-5.42, 13.29, 35.15], [0.92, 3.57, 35.17], [-3.57, 7.9, 35.14], [-2.23, 3.77, 33.71], [-0.29, 17.06, 33.69], [-0.15, 0.94, 33.75], [4.02, 3.54, 33.48], [6.35, 7.62, 33.42], [1.96, 4.7, 33.38], [-0.09, 5.65, 33.34], [-4.58, 11.3, 33.2], [4.36, 10.59, 33.24], [6.25, 5.34, 33.03], [-1.11, 4.22, 31.83], [3.25, 5.75, 31.7], [-7.87, 11.35, 31.83], [0.97, 3.42, 32.02], [0.63, 1.35, 31.7], [-3.72, 7.64, 31.74], [-5.69, 13.12, 31.35], [-1.46, 2.07, 31.53], [-3.06, 5.47, 31.36], [-5.86, 10.79, 31.48], [-2.27, 12.96, 48.62], [-0.36, 7.97, 48.43], [-0.11, 10.13, 48.56], [3.76, 12.59, 48.4], [-2.3, 10.81, 48.25], [2.04, 13.85, 48.23], [0.15, 15.02, 48.35], [4.22, 8.23, 48.05], [-4.28, 13.58, 48.08], [-2.36, 8.48, 48.02], [-1.08, 13.7, 46.92], [-5.6, 8.73, 46.69], [0.74, 8.23, 46.63], [1.07, 12.81, 46.64], [0.67, 10.57, 46.53], [4.98, 4.38, 46.62], [2.88, 10.2, 46.39], [-1.48, 11.46, 46.34], [-3.14, 14.49, 46.39], [2.99, 7.9, 46.29], [6.35, 5.26, 44.98], [1.86, 14.04, 44.86], [-0.39, 14.63, 44.91], [-4.18, 11.56, 44.72], [-4.5, 13.82, 44.64], [-0.17, 7.68, 44.63], [-4.84, 6.87, 44.58], [0.06, 9.94, 44.41], [-2.19, 10.54, 44.42], [2.01, 6.99, 44.32], [5.4, 4.4, 43.03], [2.81, 10.07, 42.95], [1.19, 13.14, 42.95], [-3.2, 14.36, 42.87], [-0.97, 14.01, 42.79], [3.37, 7.87, 42.79], [-1.39, 11.81, 42.71], [-1.08, 16.35, 42.63], [-3.43, 9.69, 42.63], [0.78, 10.94, 42.55], [-6.6, 9.94, 41.24], [4.03, 10.94, 41.17], [4.21, 4.06, 41.16], [-0.31, 9.69, 41.01], [2.0, 13.82, 40.93], [-2.34, 10.74, 40.93], [-4.37, 11.8, 40.84], [-0.2, 14.36, 40.69], [-0.03, 16.69, 40.68], [1.91, 11.55, 40.61], [3.23, 7.48, 39.3], [-1.25, 11.8, 39.22], [-3.61, 14.36, 39.22], [-3.29, 9.69, 39.14], [4.98, 4.4, 39.06], [0.63, 10.55, 39.06], [-1.49, 16.35, 38.98], [-5.88, 8.35, 38.9], [1.19, 8.35, 38.9], [-1.4, 14.01, 38.82], [2.01, 11.42, 37.51], [-2.48, 10.95, 37.44], [3.95, 8.49, 37.43], [0.15, 14.62, 37.28], [-0.17, 7.67, 37.2], [-4.52, 13.82, 37.2], [-0.49, 9.94, 37.11], [4.4, 3.79, 36.96], [2.14, 13.62, 36.96], [-2.35, 13.15, 36.88], [1.05, 10.55, 35.59], [-1.54, 16.22, 35.48], [-3.16, 10.08, 35.47], [1.16, 8.2, 35.43], [3.37, 7.87, 35.34], [-0.97, 14.02, 35.35], [-5.73, 8.72, 35.29], [3.29, 10.22, 35.15], [0.89, 12.74, 35.21], [5.11, 4.79, 35.1], [-2.25, 13.03, 33.77], [-0.29, 7.84, 33.72], [-0.18, 10.19, 33.76], [-4.57, 6.63, 33.56], [-2.35, 10.78, 33.43], [1.99, 13.75, 33.46], [-0.0, 14.86, 33.4], [4.15, 8.25, 33.22], [-4.38, 13.59, 33.2], [-2.39, 8.51, 33.1], [-1.02, 13.56, 31.9], [-5.52, 8.77, 32.07], [0.97, 8.24, 31.98], [1.0, 12.61, 31.88], [0.56, 10.5, 31.71], [4.91, 4.32, 31.68], [2.89, 10.27, 31.58], [-1.5, 11.45, 31.48], [-3.05, 14.47, 31.46], [2.96, 7.93, 31.46]], "relaxed_positions_A": [[-4.34, 6.34, 7.41], [-4.35, 9.13, 7.38], [-2.18, 9.23, 9.32], [-2.17, 6.14, 9.34], [-4.34, 6.17, 11.73], [-4.34, 9.18, 11.73], [-2.17, 9.22, 13.81], [-2.17, 6.14, 13.81], [-4.35, 6.14, 15.98], [-4.35, 9.22, 15.98], [-2.17, 9.22, 18.15], [-2.17, 6.14, 18.15], [-4.35, 6.14, 20.33], [-4.35, 9.22, 20.33], [-2.17, 9.22, 22.5], [-2.17, 6.14, 22.5], [4.31, 12.28, 24.62], [-4.37, 9.24, 24.72], [-2.27, 9.27, 27.11], [-2.1, 6.19, 26.99], [3.78, 11.43, 29.88], [-4.25, 9.37, 29.24], [-4.34, 12.49, 7.41], [-4.35, 15.28, 7.38], [-2.18, 15.37, 9.32], [-2.17, 12.28, 9.34], [-4.34, 12.32, 11.73], [-4.34, 15.33, 11.73], [-2.17, 15.36, 13.81], [-2.17, 12.29, 13.81], [-4.35, 12.29, 15.98], [-4.35, 15.36, 15.98], [-2.17, 15.36, 18.15], [-2.17, 12.29, 18.15], [-4.35, 12.29, 20.33], [-4.35, 15.36, 20.33], [-2.17, 15.36, 22.5], [-2.17, 12.29, 22.5], [-4.32, 12.23, 24.61], [-4.34, 15.38, 24.61], [-2.12, 15.3, 26.81], [-2.17, 12.31, 26.8], [-3.96, 13.13, 29.82], [4.24, 3.32, 28.79], [0.0, 0.2, 7.41], [-0.0, 2.99, 7.38], [2.17, 3.08, 9.32], [-6.52, 12.28, 9.34], [0.0, 0.03, 11.73], [0.0, 3.04, 11.73], [2.17, 3.07, 13.81], [-6.52, 12.29, 13.81], [0.0, 0.0, 15.98], [0.0, 3.07, 15.98], [2.17, 3.07, 18.15], [-6.52, 12.29, 18.15], [0.0, 0.0, 20.33], [0.0, 3.07, 20.33], [2.17, 3.07, 22.5], [-6.52, 12.29, 22.5], [-8.58, 12.23, 24.64], [-0.03, 3.09, 24.61], [2.05, 2.96, 26.85], [-6.63, 12.24, 27.06], [-0.14, 18.17, 28.81], [-0.0, 3.2, 28.88], [0.0, 6.34, 7.41], [-0.0, 9.13, 7.38], [2.17, 9.23, 9.32], [2.17, 6.14, 9.34], [0.0, 6.17, 11.73], [0.0, 9.18, 11.73], [2.17, 9.22, 13.81], [2.17, 6.14, 13.81], [0.0, 6.14, 15.98], [0.0, 9.22, 15.98], [2.17, 9.22, 18.15], [2.17, 6.14, 18.15], [0.0, 6.14, 20.33], [0.0, 9.22, 20.33], [2.17, 9.22, 22.5], [2.17, 6.14, 22.5], [-0.11, 6.2, 24.64], [-0.02, 9.22, 24.64], [2.15, 9.28, 26.79], [2.14, 6.16, 26.83], [0.04, 6.15, 28.8], [0.12, 9.32, 28.93], [0.0, 12.49, 7.41], [-0.0, 15.28, 7.38], [-6.52, 9.23, 9.32], [2.17, 12.28, 9.34], [0.0, 12.32, 11.73], [0.0, 15.33, 11.73], [-6.52, 9.22, 13.81], [2.17, 12.29, 13.81], [0.0, 12.29, 15.98], [0.0, 15.36, 15.98], [-6.52, 9.22, 18.15], [2.17, 12.29, 18.15], [0.0, 12.29, 20.33], [0.0, 15.36, 20.33], [2.17, 15.36, 22.5], [2.17, 12.29, 22.5], [0.01, 12.3, 24.68], [0.04, 15.38, 24.66], [-6.36, 9.18, 27.21], [2.16, 12.3, 26.83], [-0.04, 12.24, 28.66], [-0.12, 15.33, 29.13], [4.35, 6.34, 7.41], [4.34, 9.13, 7.38], [-2.18, 3.08, 9.32], [6.52, 6.14, 9.34], [4.35, 6.17, 11.73], [4.35, 9.18, 11.73], [-2.17, 3.07, 13.81], [6.52, 6.14, 13.81], [4.35, 6.14, 15.98], [4.35, 9.22, 15.98], [-2.17, 3.07, 18.15], [6.52, 6.14, 18.15], [4.35, 6.14, 20.33], [4.35, 9.22, 20.33], [-2.17, 3.07, 22.5], [6.52, 6.14, 22.5], [4.34, 6.11, 24.48], [4.35, 9.25, 24.59], [-2.08, 3.17, 26.87], [6.55, 6.15, 26.77], [4.36, 6.13, 28.58], [4.37, 8.98, 28.93], [-2.27, 3.73, 48.61], [-0.36, 17.18, 48.42], [-0.11, 0.91, 48.54], [3.77, 3.36, 48.38], [6.39, 7.73, 48.24], [2.04, 4.62, 48.22], [0.15, 5.79, 48.34], [-4.46, 11.29, 48.04], [4.41, 10.5, 48.07], [6.33, 5.39, 48.01], [-1.08, 4.47, 46.91], [3.09, 5.65, 46.68], [-7.94, 11.3, 46.62], [1.07, 3.58, 46.63], [0.68, 1.34, 46.52], [-3.71, 7.44, 46.61], [-5.81, 13.26, 46.38], [-1.48, 2.23, 46.33], [-3.14, 5.26, 46.38], [-5.69, 10.96, 46.28], [-2.34, 8.32, 44.97], [1.87, 4.81, 44.85], [-0.39, 5.41, 44.89], [4.52, 8.47, 44.71], [4.19, 10.74, 44.63], [-0.17, 16.88, 44.62], [3.86, 3.79, 44.57], [0.06, 0.71, 44.4], [6.5, 7.46, 44.4], [-6.68, 10.05, 44.31], [-3.28, 7.46, 43.02], [-5.87, 13.13, 42.94], [1.2, 3.91, 42.94], [-3.19, 5.13, 42.86], [-0.97, 4.79, 42.78], [-5.31, 10.93, 42.78], [-1.39, 2.58, 42.7], [-1.07, 7.12, 42.62], [5.26, 6.6, 42.61], [0.78, 1.71, 42.54], [2.1, 6.86, 41.23], [-4.65, 14.0, 41.15], [-4.48, 7.12, 41.15], [-0.31, 0.46, 41.0], [2.01, 4.59, 40.91], [6.35, 7.66, 40.91], [4.33, 8.72, 40.83], [-0.2, 5.13, 40.68], [-0.02, 7.47, 40.67], [1.92, 2.32, 40.6], [-5.46, 10.54, 39.29], [-1.25, 2.58, 39.21], [-3.6, 5.13, 39.21], [5.4, 6.6, 39.13], [-3.71, 7.46, 39.05], [0.64, 1.32, 39.05], [-1.48, 7.13, 38.97], [2.82, 5.27, 38.89], [-7.49, 11.41, 38.88], [-1.39, 4.79, 38.81], [2.01, 2.19, 37.5], [6.21, 7.86, 37.42], [-4.74, 11.55, 37.42], [0.16, 5.4, 37.27], [-0.17, 16.88, 37.18], [4.18, 10.74, 37.18], [-0.49, 0.71, 37.1], [-4.29, 6.85, 36.95], [2.15, 4.39, 36.94], [-2.34, 3.92, 36.87], [1.06, 1.34, 35.56], [-1.54, 6.99, 35.5], [5.54, 6.96, 35.47], [-7.54, 11.27, 35.41], [-5.33, 10.92, 35.32], [-0.95, 4.78, 35.31], [2.97, 5.66, 35.25], [-5.41, 13.28, 35.15], [0.93, 3.56, 35.17], [-3.57, 7.89, 35.12], [-2.22, 3.76, 33.71], [-0.29, 17.06, 33.68], [-0.15, 0.93, 33.74], [4.02, 3.53, 33.48], [6.36, 7.61, 33.41], [1.97, 4.7, 33.38], [-0.08, 5.65, 33.34], [-4.56, 11.3, 33.2], [4.37, 10.58, 33.23], [6.25, 5.33, 33.03], [-1.1, 4.21, 31.82], [3.26, 5.74, 31.72], [-7.84, 11.35, 31.84], [0.96, 3.4, 32.04], [0.64, 1.34, 31.68], [-3.72, 7.64, 31.72], [-5.68, 13.12, 31.36], [-1.45, 2.06, 31.53], [-3.08, 5.46, 31.36], [-5.84, 10.79, 31.46], [-2.27, 12.95, 48.61], [-0.36, 7.96, 48.42], [-0.11, 10.12, 48.54], [3.77, 12.58, 48.38], [-2.3, 10.8, 48.24], [2.04, 13.84, 48.22], [0.15, 15.01, 48.34], [4.23, 8.22, 48.04], [-4.28, 13.57, 48.07], [-2.36, 8.47, 48.01], [-1.08, 13.69, 46.91], [-5.6, 8.72, 46.68], [0.75, 8.22, 46.62], [1.07, 12.8, 46.63], [0.68, 10.56, 46.52], [4.98, 4.37, 46.61], [2.88, 10.19, 46.38], [-1.48, 11.45, 46.33], [-3.14, 14.48, 46.38], [3.0, 7.89, 46.28], [6.35, 5.25, 44.97], [1.87, 14.03, 44.85], [-0.39, 14.62, 44.89], [-4.17, 11.55, 44.71], [-4.5, 13.81, 44.63], [-0.17, 7.67, 44.62], [-4.83, 6.86, 44.57], [0.06, 9.93, 44.4], [-2.19, 10.53, 44.4], [2.01, 6.98, 44.31], [5.41, 4.39, 43.02], [2.82, 10.06, 42.94], [1.2, 13.13, 42.94], [-3.19, 14.35, 42.86], [-0.97, 14.0, 42.78], [3.38, 7.86, 42.78], [-1.39, 11.8, 42.7], [-1.07, 16.34, 42.62], [-3.43, 9.68, 42.61], [0.78, 10.93, 42.54], [-6.59, 9.93, 41.23], [4.04, 10.93, 41.15], [4.21, 4.05, 41.15], [-0.31, 9.68, 41.0], [2.01, 13.81, 40.91], [-2.34, 10.73, 40.91], [-4.36, 11.79, 40.83], [-0.2, 14.35, 40.68], [-0.02, 16.68, 40.67], [1.92, 11.54, 40.6], [3.23, 7.47, 39.29], [-1.25, 11.79, 39.21], [-3.6, 14.35, 39.21], [-3.29, 9.68, 39.13], [4.98, 4.39, 39.05], [0.64, 10.54, 39.05], [-1.48, 16.34, 38.97], [-5.87, 8.34, 38.89], [1.2, 8.34, 38.88], [-1.39, 14.0, 38.81], [2.01, 11.41, 37.5], [-2.48, 10.94, 37.42], [3.95, 8.48, 37.42], [0.16, 14.61, 37.27], [-0.17, 7.66, 37.18], [-4.51, 13.81, 37.18], [-0.49, 9.93, 37.1], [4.4, 3.78, 36.95], [2.15, 13.61, 36.94], [-2.34, 13.14, 36.87], [1.06, 10.53, 35.58], [-1.54, 16.22, 35.48], [-3.16, 10.07, 35.47], [1.16, 8.19, 35.43], [3.38, 7.86, 35.32], [-0.96, 14.01, 35.34], [-5.73, 8.71, 35.29], [3.3, 10.21, 35.15], [0.9, 12.73, 35.21], [5.11, 4.78, 35.09], [-2.24, 13.02, 33.77], [-0.29, 7.84, 33.72], [-0.18, 10.18, 33.76], [-4.57, 6.62, 33.54], [-2.34, 10.77, 33.43], [1.99, 13.74, 33.46], [0.0, 14.85, 33.41], [4.16, 8.25, 33.22], [-4.37, 13.58, 33.19], [-2.39, 8.5, 33.09], [-1.01, 13.56, 31.9], [-5.49, 8.79, 32.11], [0.97, 8.22, 32.0], [1.01, 12.6, 31.88], [0.56, 10.48, 31.7], [4.91, 4.31, 31.67], [2.88, 10.26, 31.59], [-1.49, 11.45, 31.49], [-3.04, 14.47, 31.48], [2.96, 7.92, 31.45]], "largest_force_eV_per_A": 0.053}, "notes_on_the_results": {"warnings": ["Spin–orbit coupling may close or invert PbSe's gap, so its edges may be out by a few tenths of an eV.", "The joined cell has rearranged, moving an atom of Pb in PbSe by 1.3 Å, and another search could end elsewhere.", "The crystals have begun to react or mix, and the values include that. These atoms have lost at least half of their shortest bonds to their own crystal, and are bonded to the other: 1 Pb of PbSe (from Se to O).", "The comparison with measurements had no search of the whole zone, and took every spin–orbit shift from r²SCAN, so it doesn't test how the edges of PbSe are found here."]}, "run_times": ["structure search with the learned potential PET-MAD and D3 (332 atoms): 579 s on 16 vCPUs (Intel Xeon).", "r²SCAN+rVV10 potentials and edges of a bulk crystal in our DFT code, 2 runs (2 to 40 atoms): 4 to 9 s each on 16 vCPUs (AMD EPYC).", "HSE06 band edges of a bulk crystal in our DFT code (2 atoms): 6 s on 16 vCPUs (AMD EPYC).", "HSE06 band edges of a bulk crystal in our DFT code (40 atoms): 12 s on 60 vCPUs (AMD EPYC).", "r²SCAN+rVV10 relaxation of a slab in our DFT code, 2 runs (332 atoms): 1,456 to 2,267 s each on 60 vCPUs (AMD EPYC, Intel Xeon).", "r²SCAN+rVV10 single point of a slab in our DFT code, 2 runs (332 atoms): 580 to 585 s each on 60 vCPUs (Intel Xeon).", "r²SCAN+rVV10 relaxation of a slab in our DFT code, 3 runs (132 to 200 atoms): 130 to 275 s each on 16 vCPUs (AMD EPYC).", "r²SCAN+rVV10 single point of a slab in our DFT code, 3 runs (132 to 200 atoms): 139 to 183 s each on 16 vCPUs (AMD EPYC).", "HSE06 band edges of PbSe, at listed points and over the zone, in our DFT code (2 atoms): 9 s on 16 vCPUs (Intel Xeon).", "HSE06 band edges of PbSe over the zone, without and with spin–orbit coupling, each started from r²SCAN, in our DFT code (2 atoms): 41 s on 16 vCPUs (Intel Xeon).", "HSE06 band edges of Y₂O₃, at listed points and over the zone, in our DFT code (40 atoms): 21 s on 16 vCPUs (AMD EPYC)."]}